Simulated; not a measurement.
{"subject": "Diffusion of Al along the coincidence interface of Ir(111) with N-terminated TiN(111)", "series": ["Solutes and the host's own atoms diffusing along the coincidence interface of Ir(111) with N-terminated TiN(111), in which the moving element changes", "Diffusion of Al along interfaces of Ir (fcc), in which the liner or cap changes"], "method": "Plane-wave PAW r²SCAN, at a cutoff of 570 eV, with no spin–orbit coupling, zero-point energy, tunnelling or entropy. The periodic cell has 184 sites and one defect, 10.9 Å from its images. Its size is fixed, as are the atoms at its second interface, 12.8 Å away through the Ir and 9.0 Å on the other side. The perfect crystal's cell has 108 sites, and meshes that are about as dense. A learned potential proposed the defect's forms and the hops between them, some of several atoms at once, from 4.5 Å into the Ir, where heights are negative, to 1.0 Å beyond the interface. The guest wasn't tried on the sites of the TiN or inside that, where it may lie lower. An optimiser of ours then relaxed on r²SCAN's forces the forms that might be lowest, and the forms and saddles of the lowest routes, aiming at 0.03 eV/Å, on 4 k-points and with a Gaussian smearing of 0.25 eV. Those runs had no spin. It passed by those of the host's hops that the potential, corrected by the case's DFT results, put about 0.3 eV or more under their route's top. Hops in which atoms pass from site to site in a ring round the cell were left out. Each relaxed hop was traced from end to end, in steps that move no atom by more than about 1 Å, so a short one may have no points but its ends and its top. No frequencies were calculated. Each energy is a single point on 25 k-points, with a search for lower electronic states, extrapolated from a smearing of 0.15 eV. There the program solves a few k-points and interpolates to the rest, and the search's trials take a coarser mesh. The other methods are such single points on r²SCAN's deciding structures, on 25 k-points, scaled to their own volume of Ir: PBEsol (480 eV, lengths × 0.9959) and RPBE (480 eV, lengths × 1.011). Lengths, charges and moments are r²SCAN's. A route is a chain of hops that carries Al on without end, at least partly along the named direction, and its migration barrier is its highest point over that defect's lowest form. A guest and its vacancy or extra atom travel together, within about half the cell's width, so routes on which they part are left out. Each activation energy counts from the lowest state in its own cell, so where the interface binds the mover it can have a higher one than the crystal and still carry more. An activation energy adds the cost of forming that defect from the lowest state of Al in the same cell, with the host's atoms taken from or given to the perfect crystal.", "known_errors": "In random cases without a gap, a second search, twice as hard and on another potential, changed the easiest direction's value by 0.03 eV on average (2% of the mean value), and by over 0.1 eV in 4 of 32, and the other direction's by 0.02 eV on average (1% of the mean value), and by over 0.1 eV in 3 of 32. In tests, mostly of metals' grain boundaries, a new search in a cell of about twice the area changed the easiest direction's value by 0.15 eV on average (8% of the mean value), and by over 0.1 eV in 7 of 12, and the other direction's by 0.13 eV on average (6% of the mean value), and by over 0.1 eV in 3 of 11. One ordered boundary or interface at 0 K isn't a real one, which is more disordered and has many routes.", "lab_check": "This sort missed its lab check, of activation energies along wires' interfaces. Differences between liners or caps were off by 0.39 eV, or 128% of their measured size. Real liners and caps are often amorphous, and ours are crystals.", "clean_interface": {"method": "r²SCAN", "surface_cells_of_wire_and_partner": [16, 13], "angle_between_their_shortest_lattice_vectors_deg": 13.9, "wire_strain_percent": 0, "partner_principal_strains_percent": [0.8, 0.8], "wire_thickness_A": 12.8, "partner_thickness_A": 8.9, "wire_atoms_in_a_full_layer": 16, "wire_atoms_added_at_the_interface": -3, "wires_outer_layers": [{"atoms": 13, "spacing_from_the_partners_first_layer_A": 1.87}], "pairs_across_the_interface": {"Ir-N": {"shortest_A": 1.98, "within_2.54_A": {"pairs_per_nm2": 12.7, "mean_A": 2.0}}, "Ir-Ti": {"shortest_A": 2.95, "within_3.61_A": {"pairs_per_nm2": 29.3, "mean_A": 3.27}}}, "work_of_separation_J_m2": 2.52, "parted_face": "The faces keep the interface's own arrangement or number of atoms, so they aren't both perfect.", "work_of_adhesion_against_a_perfect_face_J_m2": 1.86, "work_of_parting_one_layer_within_the_wire_J_m2": 4.74, "found_by": "learned potentials' searches over translations and the number of the wire's atoms, with the lowest forms relaxed in r²SCAN. The orientation and termination were chosen, and the interface was kept sharp."}, "in_the_perfect_crystal": [{"defect": "Al on a site", "searched": {"PET-MAD": {"starts": 5, "forms": 1}, "r²SCAN": {"forms": 1}}, "forms": [{"form": "A", "Al": {"neighbours_A": {"Ir": [2.71, 2.71, 2.71, 2.71, 2.71, 2.71, 2.71, 2.71, 2.71, 2.71, 2.71, 2.71]}, "next_atom_beyond_those_A": 3.83, "Voronoi_volume_A3": 14.1, "from_the_nearest_Ir_site_A": 0.0, "Bader_charge_e": 2.32}, "over_the_lowest_form_eV": {"r²SCAN": 0.0}}], "lowest_form_over_the_lowest_state_of_Al_here_eV": {"r²SCAN": 0.0, "PBEsol": 0.0, "RPBE": 0.0}}, {"defect": "Al in place of Ir, with one Ir vacancy", "searched": {"PET-MAD": {"starts": 20, "forms": 4, "paths": 6}, "r²SCAN": {"forms": 3, "paths": 2}}, "forms": [{"form": "A", "Al": {"neighbours_A": {"Ir": [2.69, 2.69, 2.69, 2.69, 2.71, 2.71, 2.71, 2.73, 2.73, 2.73, 2.73, 2.78]}, "next_atom_beyond_those_A": 3.79, "Voronoi_volume_A3": 14.2, "from_the_nearest_Ir_site_A": 0.05, "Bader_charge_e": 2.32}, "emptiest_Ir_site_before_it_was_emptied": {"neighbours_A": {"Ir": [2.72, 2.72, 2.72, 2.72, 2.72, 2.72, 2.72, 2.72, 2.72, 2.72, 2.72, 2.72]}, "next_atom_beyond_those_A": 3.84, "Voronoi_volume_A3": 14.2}, "nearest_atom_to_that_site_now_A": 2.67, "Al_to_that_A": 5.38, "over_the_lowest_form_eV": {"r²SCAN": 0.0}}, {"form": "B", "Al": {"neighbours_A": {"Ir": [2.65, 2.65, 2.65, 2.65, 2.69, 2.7, 2.77, 2.77, 2.77, 2.77, 2.81]}, "next_atom_beyond_those_A": 3.72, "Voronoi_volume_A3": 15.4, "from_the_nearest_Ir_site_A": 0.12, "Bader_charge_e": 2.27}, "emptiest_Ir_site_before_it_was_emptied": {"neighbours_A": {"Ir": [2.72, 2.72, 2.72, 2.72, 2.72, 2.72, 2.72, 2.72, 2.72, 2.72, 2.72, 2.72]}, "next_atom_beyond_those_A": 3.84, "Voronoi_volume_A3": 14.2}, "nearest_atom_to_that_site_now_A": 2.6, "Al_to_that_A": 2.6, "over_the_lowest_form_eV": {"r²SCAN": 0.11}}], "lowest_form_over_the_lowest_state_of_Al_here_eV": {"r²SCAN": 1.61, "PBEsol": 1.85, "RPBE": 1.52}, "main_hops": [{"hop": 1, "between_forms": ["B", "B"], "atoms_that_move_A": [["Al", 2.48]], "Al_at_the_top": {"neighbours_A": {"Ir": [2.42, 2.42, 2.42, 2.42]}, "next_atom_beyond_those_A": 2.98, "Voronoi_volume_A3": 17.5, "Bader_charge_e": 2.24}, "top_over_its_two_ends_eV": {"r²SCAN": [0.69, 0.69]}, "top_over_the_lowest_form_eV": {"r²SCAN": 0.81}}, {"hop": 2, "between_forms": ["B", "B"], "atoms_that_move_A": [["Ir", 2.68]], "Ir_at_the_top": {"neighbours_A": {"Al": [2.41], "Ir": [2.46, 2.5, 2.58, 2.8, 2.8, 3.06, 3.07]}, "next_atom_beyond_those_A": 3.48, "Voronoi_volume_A3": 17.8, "Bader_charge_e": -0.36}, "top_over_its_two_ends_eV": {"r²SCAN": [2.39, 2.39]}, "top_over_the_lowest_form_eV": {"r²SCAN": 2.5}}], "lowest_route_in_any_direction": {"hops_in_a_repeat": 4, "repeat_A": 2.72, "highest_hop": 2, "migration_barrier_eV": {"r²SCAN": 2.5, "PBEsol": 2.6, "RPBE": 2.33}}}, {"defect": "Al as an interstitial, or on a site beside an interstitial Ir atom", "not_calculated": "The learned potential put this defect's forms, and any routes that it found, over 1 eV above another's."}], "at_the_interface": [{"defect": "Al on a site", "searched": {"PET-MAD": {"starts": 45, "forms": 29}, "r²SCAN": {"forms": 4}}, "forms": [{"form": "A", "Al": {"height_A": -0.89, "neighbours_A": {"N": [1.89]}, "next_atom_beyond_those_A": 2.52, "Voronoi_volume_A3": 15.6, "from_the_nearest_Ir_site_A": 0.11, "Bader_charge_e": 2.28}, "over_the_lowest_form_eV": {"r²SCAN": 0.0}}, {"form": "B", "Al": {"height_A": -0.89, "neighbours_A": {"N": [1.89]}, "next_atom_beyond_those_A": 2.56, "Voronoi_volume_A3": 15.5, "from_the_nearest_Ir_site_A": 0.28, "Bader_charge_e": 2.25}, "over_the_lowest_form_eV": {"r²SCAN": 0.08}}], "lowest_form_over_the_lowest_state_of_Al_here_eV": {"r²SCAN": 0.0, "RPBE": 0.0}}, {"defect": "Al in place of Ir, with one Ir vacancy", "searched": {"PET-MAD": {"starts": 292, "forms": 328, "paths": 519}, "r²SCAN": {"forms": 44, "paths": 24, "further_tops_looked_at": 19}}, "forms": [{"form": "A", "Al": {"height_A": -0.89, "neighbours_A": {"N": [1.89]}, "next_atom_beyond_those_A": 2.51, "Voronoi_volume_A3": 15.7, "from_the_nearest_Ir_site_A": 0.17, "Bader_charge_e": 2.28}, "emptiest_Ir_site_before_it_was_emptied": {"height_A": -0.94, "neighbours_A": {"N": [2.04]}, "next_atom_beyond_those_A": 2.52, "Voronoi_volume_A3": 15.8}, "nearest_atom_to_that_site_now_A": 2.23, "Al_to_that_A": 2.78, "over_the_lowest_form_eV": {"r²SCAN": 0.0}}, {"form": "B", "Al": {"height_A": -0.9, "neighbours_A": {"N": [1.88]}, "next_atom_beyond_those_A": 2.54, "Voronoi_volume_A3": 15.8, "from_the_nearest_Ir_site_A": 0.15, "Bader_charge_e": 2.28}, "emptiest_Ir_site_before_it_was_emptied": {"height_A": -0.94, "neighbours_A": {"N": [2.04]}, "next_atom_beyond_those_A": 2.52, "Voronoi_volume_A3": 15.8}, "nearest_atom_to_that_site_now_A": 2.22, "Al_to_that_A": 2.86, "over_the_lowest_form_eV": {"r²SCAN": 0.03}}, {"form": "C", "Al": {"height_A": -1.01, "neighbours_A": {"N": [1.86]}, "next_atom_beyond_those_A": 2.53, "Voronoi_volume_A3": 17.9, "from_the_nearest_Ir_site_A": 1.06, "Bader_charge_e": 2.23}, "emptiest_Ir_site_before_it_was_emptied": {"height_A": -0.93, "neighbours_A": {"N": [2.02]}, "next_atom_beyond_those_A": 2.6, "Voronoi_volume_A3": 14.0}, "nearest_atom_to_that_site_now_A": 1.92, "Al_to_that_A": 1.92, "over_the_lowest_form_eV": {"r²SCAN": 0.51}}, {"form": "D", "Al": {"height_A": -0.92, "neighbours_A": {"N": [1.88]}, "next_atom_beyond_those_A": 2.51, "Voronoi_volume_A3": 16.7, "from_the_nearest_Ir_site_A": 0.18, "Bader_charge_e": 2.25}, "emptiest_Ir_site_before_it_was_emptied": {"height_A": -0.94, "neighbours_A": {"N": [1.99]}, "next_atom_beyond_those_A": 2.66, "Voronoi_volume_A3": 13.6}, "nearest_atom_to_that_site_now_A": 2.01, "Al_to_that_A": 2.51, "over_the_lowest_form_eV": {"r²SCAN": 0.67}}, {"form": "E", "Al": {"height_A": -0.91, "neighbours_A": {"N": [1.88]}, "next_atom_beyond_those_A": 2.5, "Voronoi_volume_A3": 16.3, "from_the_nearest_Ir_site_A": 0.19, "Bader_charge_e": 2.24}, "emptiest_Ir_site_before_it_was_emptied": {"height_A": -0.94, "neighbours_A": {"N": [1.99]}, "next_atom_beyond_those_A": 2.65, "Voronoi_volume_A3": 13.6}, "nearest_atom_to_that_site_now_A": 2.0, "Al_to_that_A": 2.76, "over_the_lowest_form_eV": {"r²SCAN": 0.7}}, {"form": "F", "Al": {"height_A": -0.87, "neighbours_A": {"N": [1.91]}, "next_atom_beyond_those_A": 2.59, "Voronoi_volume_A3": 15.8, "from_the_nearest_Ir_site_A": 0.06, "Bader_charge_e": 2.21}, "emptiest_Ir_site_before_it_was_emptied": {"height_A": -0.94, "neighbours_A": {"N": [1.99]}, "next_atom_beyond_those_A": 2.66, "Voronoi_volume_A3": 13.6}, "nearest_atom_to_that_site_now_A": 1.99, "Al_to_that_A": 2.79, "over_the_lowest_form_eV": {"r²SCAN": 1.33}}], "lowest_form_over_the_lowest_state_of_Al_here_eV": {"r²SCAN": 0.71, "RPBE": 0.47}, "main_hops": [{"hop": 1, "between_forms": ["F", "C"], "atoms_that_move_A": [["Ir", 2.82], ["Al", 1.06]], "Al_at_the_top": {"height_A": -0.92, "neighbours_A": {"N": [1.88]}, "next_atom_beyond_those_A": 2.47, "Voronoi_volume_A3": 15.7, "Bader_charge_e": 2.22}, "top_over_its_two_ends_eV": {"r²SCAN": [0.99, 1.8]}, "top_over_the_lowest_form_eV": {"r²SCAN": 2.32}}, {"hop": 2, "between_forms": ["D", "E"], "atoms_that_move_A": [["Ir", 2.79]], "Ir_at_the_top": {"height_A": -0.64, "neighbours_A": {"N": [1.95]}, "next_atom_beyond_those_A": 2.37, "Voronoi_volume_A3": 15.2, "Bader_charge_e": -0.04}, "top_over_its_two_ends_eV": {"r²SCAN": [1.72, 1.7]}, "top_over_the_lowest_form_eV": {"r²SCAN": 2.4}}], "lowest_route_along_[-101]": {"hops_in_a_repeat": 21, "repeat_A": {"[-101]": 5.44, "[1-21]": 9.42}, "highest_hop": 2, "migration_barrier_eV": {"r²SCAN": 2.4, "PBEsol": 2.37, "RPBE": 2.36}}, "lowest_route_along_[1-21]": {"hops_in_a_repeat": 21, "repeat_A": {"[-101]": 5.44, "[1-21]": 9.42}, "highest_hop": 2, "migration_barrier_eV": {"r²SCAN": 2.4, "PBEsol": 2.37, "RPBE": 2.36}}}, {"defect": "Al as an interstitial, or on a site beside an interstitial Ir atom", "searched": {"PET-MAD": {"starts": 328, "forms": 160, "paths": 704}, "r²SCAN": {"forms": 46, "paths": 26, "further_tops_looked_at": 51}}, "forms": [{"form": "A", "Al": {"height_A": -0.74, "neighbours_A": {"N": [2.12, 2.16]}, "next_atom_beyond_those_A": 2.5, "Voronoi_volume_A3": 13.6, "from_the_nearest_Ir_site_A": 2.38, "Bader_charge_e": 2.31}, "over_the_lowest_form_eV": {"r²SCAN": 0.0}}, {"form": "B", "Al": {"height_A": -0.79, "neighbours_A": {"N": [2.07, 2.39, 2.74], "Ir": [2.52, 2.56, 2.59, 2.75]}, "next_atom_beyond_those_A": 2.81, "Voronoi_volume_A3": 13.7, "from_the_nearest_Ir_site_A": 2.4, "Bader_charge_e": 2.3}, "over_the_lowest_form_eV": {"r²SCAN": 0.02}}, {"form": "C", "Al": {"height_A": -0.73, "neighbours_A": {"N": [2.06, 2.26]}, "next_atom_beyond_those_A": 2.54, "Voronoi_volume_A3": 13.5, "from_the_nearest_Ir_site_A": 2.29, "Bader_charge_e": 2.31}, "host_atoms_well_off_their_sites": 1, "over_the_lowest_form_eV": {"r²SCAN": 0.03}}, {"form": "D", "Al": {"height_A": -0.84, "neighbours_A": {"N": [2.05, 2.5], "Ir": [2.46, 2.53, 2.63, 2.69, 2.75, 2.8]}, "next_atom_beyond_those_A": 2.83, "Voronoi_volume_A3": 13.1, "from_the_nearest_Ir_site_A": 0.34, "Bader_charge_e": 2.32}, "Ir_atom_farthest_off_a_site": {"height_A": -0.92, "neighbours_A": {"N": [2.2, 2.69, 2.75], "Al": [2.46], "Ir": [2.64, 2.65, 2.66, 2.67, 2.76, 2.78, 2.8], "Ti": [2.86]}, "next_atom_beyond_those_A": 3.13, "Voronoi_volume_A3": 13.3, "from_the_nearest_Ir_site_A": 2.13}, "Al_to_that_A": 2.46, "host_atoms_well_off_their_sites": 1, "over_the_lowest_form_eV": {"r²SCAN": 0.21}}, {"form": "E", "Al": {"height_A": -0.75, "neighbours_A": {"N": [2.05, 2.31], "Ir": [2.53, 2.54, 2.58, 2.72]}, "next_atom_beyond_those_A": 2.73, "Voronoi_volume_A3": 13.6, "from_the_nearest_Ir_site_A": 0.66, "Bader_charge_e": 2.31}, "Ir_atom_farthest_off_a_site": {"height_A": -0.89, "neighbours_A": {"N": [2.19, 2.48, 2.82], "Al": [2.53], "Ir": [2.65, 2.66, 2.66, 2.68, 2.75, 2.75], "Ti": [2.84]}, "next_atom_beyond_those_A": 3.06, "Voronoi_volume_A3": 13.7, "from_the_nearest_Ir_site_A": 2.19}, "Al_to_that_A": 2.53, "host_atoms_well_off_their_sites": 2, "over_the_lowest_form_eV": {"r²SCAN": 0.28}}, {"form": "F", "Al": {"height_A": -0.85, "neighbours_A": {"N": [2.04]}, "next_atom_beyond_those_A": 2.46, "Voronoi_volume_A3": 13.5, "from_the_nearest_Ir_site_A": 0.35, "Bader_charge_e": 2.3}, "Ir_atom_farthest_off_a_site": {"height_A": -0.92, "neighbours_A": {"N": [2.21, 2.69, 2.74], "Al": [2.46], "Ir": [2.63, 2.64, 2.65, 2.68, 2.73, 2.8, 2.81], "Ti": [2.86]}, "next_atom_beyond_those_A": 3.18, "Voronoi_volume_A3": 13.3, "from_the_nearest_Ir_site_A": 2.11}, "Al_to_that_A": 2.46, "host_atoms_well_off_their_sites": 2, "over_the_lowest_form_eV": {"r²SCAN": 0.49}}], "lowest_form_over_the_lowest_state_of_Al_here_eV": {"r²SCAN": 0.17, "PBEsol": 0.0, "RPBE": 0.25}, "main_hops": [{"hop": 1, "between_forms": ["D", "E"], "atoms_that_move_A": [["Al", 2.24], ["Ir", 1.92]], "Al_at_the_top": {"height_A": -0.88, "neighbours_A": {"N": [1.89]}, "next_atom_beyond_those_A": 2.42, "Voronoi_volume_A3": 14.2, "Bader_charge_e": 2.3}, "top_over_its_two_ends_eV": {"r²SCAN": [1.14, 1.07]}, "top_over_the_lowest_form_eV": {"r²SCAN": 1.35}}, {"hop": 2, "between_forms": ["E", "one that isn't listed"], "atoms_that_move_A": [["Ir", 2.44]], "Ir_at_the_top": {"height_A": -0.99, "neighbours_A": {"N": [1.97], "Al": [2.35], "Ir": [2.52, 2.69]}, "next_atom_beyond_those_A": 2.76, "Voronoi_volume_A3": 16.4, "Bader_charge_e": -0.27}, "top_over_the_lowest_form_eV": {"r²SCAN": 1.4}}, {"hop": 3, "between_forms": ["one that isn't listed", "one that isn't listed"], "atoms_that_move_A": [["Ir", 1.91]], "Ir_at_the_top": {"height_A": -1.0, "neighbours_A": {"N": [1.96]}, "next_atom_beyond_those_A": 2.51, "Voronoi_volume_A3": 16.1, "Bader_charge_e": -0.02}, "top_over_the_lowest_form_eV": {"r²SCAN": 1.43}}, {"hop": 4, "between_forms": ["F", "D"], "atoms_that_move_A": [["Ir", 2.09]], "Ir_at_the_top": {"height_A": -0.93, "neighbours_A": {"N": [1.92]}, "next_atom_beyond_those_A": 2.4, "Voronoi_volume_A3": 18.3, "Bader_charge_e": 0.28}, "top_over_its_two_ends_eV": {"r²SCAN": [0.98, 1.26]}, "top_over_the_lowest_form_eV": {"r²SCAN": 1.47}}, {"hop": 5, "between_forms": ["A", "C"], "atoms_that_move_A": [["Ir", 2.23]], "Ir_at_the_top": {"height_A": -0.95, "neighbours_A": {"N": [1.99]}, "next_atom_beyond_those_A": 2.43, "Voronoi_volume_A3": 16.6, "Bader_charge_e": -0.16}, "top_over_its_two_ends_eV": {"r²SCAN": [1.47, 1.44]}, "top_over_the_lowest_form_eV": {"r²SCAN": 1.47}}], "lowest_route_along_[-101]": {"hops_in_a_repeat": 12, "repeat_A": {"[-101]": 5.44, "[1-21]": 9.42}, "highest_hop": 5, "migration_barrier_eV": {"r²SCAN": 1.47, "PBEsol": 1.57, "RPBE": 1.32}}, "lowest_route_along_[1-21]": {"hops_in_a_repeat": 12, "repeat_A": {"[-101]": 5.44, "[1-21]": 9.42}, "highest_hop": 5, "migration_barrier_eV": {"r²SCAN": 1.47, "PBEsol": 1.57, "RPBE": 1.32}}}], "result": {"in the perfect crystal": {"carried_in_r²SCAN_by": "Al in place of Ir, with one Ir vacancy", "activation_energy_eV": {"r²SCAN": 4.11, "PBEsol": 4.45, "RPBE": 3.85}}, "along [-101]": {"carried_in_r²SCAN_by": "Al as an interstitial, or on a site beside an interstitial Ir atom", "activation_energy_eV": {"r²SCAN": 1.64, "PBEsol": 1.57, "RPBE": 1.57}}, "along [1-21]": {"carried_in_r²SCAN_by": "Al as an interstitial, or on a site beside an interstitial Ir atom", "activation_energy_eV": {"r²SCAN": 1.64, "PBEsol": 1.57, "RPBE": 1.57}}, "segregation_energy_eV_negative_if_bound": {"r²SCAN": -0.81, "RPBE": -0.77}, "easiest_top_over_the_lowest_state_in_the_perfect_crystal_eV": {"r²SCAN": 0.83, "RPBE": 0.8}, "easiest_direction_less_the_perfect_crystal_eV": {"r²SCAN": -2.47, "PBEsol": -2.88, "RPBE": -2.28}, "with_the_segregation_energy_counted": {"about": "That difference plus the segregation energy is the change in the activation energy of the flux of Al, while it's dilute and in equilibrium with the perfect crystal. A strongly bound one soon fills its sites, and then gains less.", "easiest_direction_less_the_perfect_crystal_eV": {"r²SCAN": -3.28, "PBEsol": -3.96, "RPBE": -3.05}, "agreement": "The methods agree on the sign. In r²SCAN, PBEsol and RPBE that flux has a lower activation energy along the interface. They span 0.91 eV, or 23% of the largest."}, "log10_rates": {"about": "The common logarithm of (kT/h) exp(−E/kT), per second, with that activation energy as E. The prefactor is assumed, and entropies and correlation are left out, so it may be off by a few powers of ten.", "at_100_C": {"easiest direction": {"r²SCAN": -9.3, "PBEsol": -8.3, "RPBE": -8.3, "spread": 1.0}, "perfect crystal": {"r²SCAN": -42.6, "PBEsol": -47.2, "RPBE": -39.1, "spread": 8.1}}, "at_400_C": {"easiest direction": {"r²SCAN": 0.9, "PBEsol": 1.4, "RPBE": 1.4, "spread": 0.5}, "perfect crystal": {"r²SCAN": -17.6, "PBEsol": -20.2, "RPBE": -15.7, "spread": 4.5}}}}, "structures": {"of": "Al as an interstitial, or on a site beside an interstitial Ir atom, at the interface, relaxed in r²SCAN", "cell_A": [[10.8748, 0.0, 0.0], [-5.4374, 9.4178, 0.0], [0.0246, 1.0838, 21.7513]], "interface_at_z_A": 10.88, "symbols": "Ti Ti Ti Ti Ti Ti Ti Ti Ti Ti Ti Ti Ti N N N N N N N N N N N N N Ir Ir Ir Ir Ir Ir Ir Ir Ir Ir Ir Ir Ir Ir Ir Ir N N N N N N N N N N N N N Ti Ti Ti Ti Ti Ti Ti Ti Ti Ti Ti Ti Ti N N N N N N N N N N N N N Ti Ti Ti Ti Ti Ti Ti Ti Ti Ti Ti Ti Ti N N N N N N N N N N N N N Ir Ir Ir Ir Ir Ir Ir Ir Ir Ir Ir Ir Ir Ir Ir Ir Ir Ir Ir Ir Ir Ir Ir Ir Ir Ir Ir Ir Ir Ir Ir Ir Ir Ir Ir Ir Ir Ir Ir Ir Ir Ir Ir Ir Ir Ir Ir Ir Ir Ir Ir Ir Ir Ir Ir Ir Ir Ir Ir Ir Ir Ir Ir Ir Ir Ir Ir Ir Ir Ir Ir Ir Ir Ir Ir Ir Ir Al", "lowest_form_A": [[-1.74, 6.81, 17.89], [-3.87, 8.96, 17.81], [6.26, 5.95, 17.87], [-0.41, 1.74, 17.83], [4.16, 8.18, 17.8], [3.39, 5.27, 17.8], [8.43, 3.88, 17.87], [7.55, 0.94, 17.8], [1.25, 7.51, 17.8], [0.48, 4.67, 17.81], [5.47, 3.04, 17.79], [-0.9, 9.64, 17.83], [2.5, 2.42, 17.76], [-3.46, 7.29, 18.78], [5.38, 9.48, 18.75], [4.62, 6.47, 18.8], [8.8, 2.2, 18.81], [2.51, 8.69, 18.97], [1.76, 5.81, 18.75], [6.7, 4.22, 18.77], [5.82, 1.37, 18.75], [-0.46, 7.97, 18.8], [-1.16, 5.14, 18.77], [3.79, 3.55, 18.68], [-2.59, 10.16, 18.69], [0.88, 2.96, 18.69], [5.29, 10.16, 20.67], [9.23, 3.09, 20.64], [7.95, 5.56, 20.82], [6.76, 7.88, 20.67], [-2.85, 10.26, 20.67], [1.11, 3.15, 20.68], [-0.32, 5.43, 20.66], [-1.41, 7.91, 20.64], [-0.14, 10.37, 20.66], [3.84, 3.27, 20.67], [2.39, 5.57, 20.67], [1.18, 7.92, 20.71], [2.51, 10.25, 20.71], [6.53, 3.37, 20.66], [5.17, 5.69, 20.64], [3.86, 7.93, 20.71], [8.75, 2.17, 11.78], [6.64, 4.41, 11.82], [5.9, 1.42, 11.75], [4.57, 6.49, 11.73], [3.75, 3.69, 11.65], [2.98, 0.68, 11.87], [2.55, 8.68, 11.77], [1.66, 5.75, 11.87], [0.77, 2.87, 11.8], [5.44, 9.45, 11.75], [-0.38, 7.93, 11.91], [-1.29, 5.08, 11.91], [-3.32, 7.28, 11.9], [-0.88, 3.36, 12.78], [7.9, 5.58, 12.79], [7.1, 2.7, 12.71], [5.82, 7.73, 12.74], [4.99, 4.84, 12.83], [4.24, 1.95, 12.61], [3.78, 9.91, 12.78], [2.9, 7.01, 12.77], [2.04, 4.04, 12.72], [1.27, 1.16, 12.76], [0.89, 9.17, 12.77], [-0.0, 6.23, 12.8], [-2.03, 8.43, 12.8], [8.35, 3.86, 14.11], [6.26, 6.04, 14.11], [5.43, 3.12, 14.05], [4.19, 8.21, 14.07], [3.35, 5.31, 14.09], [2.51, 2.42, 14.06], [7.53, 0.96, 14.08], [1.26, 7.49, 14.12], [0.41, 4.58, 14.12], [-0.43, 1.69, 14.08], [-0.83, 9.66, 14.1], [-1.68, 6.76, 14.15], [-3.78, 8.93, 14.1], [-1.26, 5.08, 15.33], [-3.37, 7.25, 15.32], [6.69, 4.33, 15.31], [5.4, 9.44, 15.28], [4.61, 6.54, 15.3], [3.77, 3.62, 15.24], [8.74, 2.15, 15.3], [2.53, 8.68, 15.3], [1.73, 5.8, 15.29], [0.8, 2.9, 15.27], [5.86, 1.42, 15.25], [-0.38, 7.95, 15.33], [-2.5, 10.14, 15.26], [7.94, 5.55, 16.53], [5.83, 7.73, 16.5], [5.02, 4.82, 16.47], [3.76, 9.9, 16.51], [2.93, 7.01, 16.51], [2.1, 4.1, 16.45], [7.11, 2.64, 16.49], [0.84, 9.17, 16.5], [0.01, 6.29, 16.5], [-0.84, 3.38, 16.48], [4.18, 1.91, 16.44], [-2.1, 8.45, 16.48], [1.24, 1.21, 16.45], [-4.26, 8.4, 1.11], [-0.23, 1.31, 1.11], [-1.6, 3.64, 1.15], [-2.89, 6.06, 1.15], [-1.56, 8.41, 1.12], [2.49, 1.34, 1.1], [1.11, 3.66, 1.11], [-0.2, 6.02, 1.11], [1.12, 8.41, 1.14], [5.18, 1.37, 1.11], [3.82, 3.7, 1.11], [2.49, 6.03, 1.14], [3.87, 8.4, 1.13], [7.89, 1.32, 1.1], [6.52, 3.72, 1.15], [5.22, 6.08, 1.11], [-2.94, 7.61, 3.35], [1.13, 0.56, 3.33], [-0.24, 2.9, 3.34], [-1.59, 5.25, 3.36], [-0.22, 7.62, 3.35], [3.84, 0.56, 3.34], [2.48, 2.91, 3.34], [1.14, 5.26, 3.34], [2.5, 7.62, 3.32], [6.57, 0.55, 3.32], [5.21, 2.9, 3.35], [3.86, 5.27, 3.34], [5.22, 7.62, 3.32], [9.29, 0.55, 3.33], [7.92, 2.9, 3.34], [6.58, 5.26, 3.33], [-1.58, 6.83, 5.55], [-2.95, 9.19, 5.56], [1.14, 2.13, 5.57], [-0.21, 4.48, 5.56], [1.14, 6.84, 5.55], [-0.24, 9.19, 5.56], [3.84, 2.12, 5.55], [2.5, 4.49, 5.55], [3.87, 6.83, 5.56], [2.49, 9.19, 5.56], [6.56, 2.11, 5.56], [5.22, 4.46, 5.56], [6.58, 6.82, 5.55], [5.21, 9.19, 5.56], [9.29, 2.12, 5.56], [7.94, 4.46, 5.57], [-0.19, 6.07, 7.78], [-1.63, 8.4, 7.78], [2.45, 1.36, 7.81], [1.19, 3.74, 7.78], [2.54, 6.09, 7.76], [1.11, 8.44, 7.77], [5.16, 1.35, 7.78], [3.88, 3.69, 7.75], [5.24, 5.97, 7.77], [3.86, 8.42, 7.77], [7.91, 1.31, 7.78], [6.58, 3.64, 7.79], [-2.92, 6.01, 7.77], [-4.34, 8.38, 7.78], [-0.25, 1.34, 7.78], [-1.55, 3.68, 7.78], [1.28, 5.42, 9.93], [-0.26, 7.7, 9.94], [3.62, 0.55, 9.97], [2.67, 3.05, 9.95], [2.5, 7.89, 9.93], [6.39, 0.71, 9.94], [6.67, 5.06, 9.92], [-4.58, 9.86, 9.96], [8.14, 2.73, 9.94], [-1.49, 5.23, 9.94], [-3.03, 7.52, 9.94], [-0.04, 2.95, 9.94], [5.14, 7.42, 9.94], [4.0, 5.15, 10.14]], "top_of_the_easiest_route_A": [[-1.74, 6.81, 17.89], [-3.87, 8.96, 17.81], [6.26, 5.95, 17.87], [-0.41, 1.74, 17.83], [4.16, 8.18, 17.8], [3.39, 5.27, 17.8], [8.43, 3.88, 17.87], [7.55, 0.94, 17.8], [1.25, 7.51, 17.8], [0.48, 4.67, 17.81], [5.47, 3.04, 17.79], [-0.9, 9.64, 17.83], [2.5, 2.42, 17.76], [-3.46, 7.29, 18.78], [5.38, 9.48, 18.75], [4.62, 6.47, 18.8], [8.8, 2.2, 18.81], [2.51, 8.69, 18.97], [1.76, 5.81, 18.75], [6.7, 4.22, 18.77], [5.82, 1.37, 18.75], [-0.46, 7.97, 18.8], [-1.16, 5.14, 18.77], [3.79, 3.55, 18.68], [-2.59, 10.16, 18.69], [0.88, 2.96, 18.69], [5.29, 10.16, 20.67], [9.23, 3.09, 20.64], [7.95, 5.56, 20.82], [6.76, 7.88, 20.67], [-2.85, 10.26, 20.67], [1.11, 3.15, 20.68], [-0.32, 5.43, 20.66], [-1.41, 7.91, 20.64], [-0.14, 10.37, 20.66], [3.84, 3.27, 20.67], [2.39, 5.57, 20.67], [1.18, 7.92, 20.71], [2.51, 10.25, 20.71], [6.53, 3.37, 20.66], [5.17, 5.69, 20.64], [3.86, 7.93, 20.71], [8.76, 2.15, 11.77], [6.66, 4.4, 11.83], [5.93, 1.4, 11.8], [4.58, 6.48, 11.73], [3.8, 3.65, 11.79], [2.97, 0.68, 11.88], [2.56, 8.66, 11.78], [1.67, 5.72, 11.87], [0.78, 2.86, 11.79], [5.44, 9.43, 11.73], [-0.37, 7.91, 11.92], [-1.29, 5.07, 11.91], [-3.32, 7.26, 11.9], [-0.87, 3.34, 12.78], [7.91, 5.56, 12.79], [7.11, 2.69, 12.71], [5.83, 7.72, 12.75], [5.0, 4.82, 12.86], [4.25, 1.92, 12.69], [3.78, 9.89, 12.78], [2.91, 6.99, 12.78], [2.04, 4.0, 12.7], [1.27, 1.16, 12.76], [0.9, 9.15, 12.77], [0.01, 6.21, 12.79], [-2.03, 8.43, 12.8], [8.36, 3.85, 14.12], [6.28, 6.04, 14.12], [5.45, 3.12, 14.08], [4.2, 8.2, 14.07], [3.36, 5.3, 14.1], [2.51, 2.4, 14.08], [7.54, 0.95, 14.09], [1.27, 7.47, 14.12], [0.42, 4.57, 14.12], [-0.43, 1.68, 14.08], [-0.82, 9.64, 14.1], [-1.67, 6.75, 14.15], [-3.77, 8.92, 14.11], [-1.26, 5.07, 15.33], [-3.37, 7.24, 15.32], [6.7, 4.32, 15.32], [5.41, 9.44, 15.29], [4.62, 6.54, 15.31], [3.77, 3.62, 15.26], [8.75, 2.14, 15.3], [2.53, 8.67, 15.3], [1.74, 5.78, 15.29], [0.81, 2.89, 15.27], [5.87, 1.41, 15.27], [-0.38, 7.94, 15.32], [-2.5, 10.13, 15.27], [7.95, 5.55, 16.53], [5.84, 7.73, 16.5], [5.03, 4.81, 16.48], [3.76, 9.89, 16.51], [2.93, 7.0, 16.51], [2.11, 4.1, 16.45], [7.12, 2.63, 16.49], [0.85, 9.16, 16.5], [0.02, 6.28, 16.5], [-0.84, 3.38, 16.48], [4.18, 1.91, 16.44], [-2.09, 8.44, 16.48], [1.25, 1.2, 16.45], [-4.26, 8.4, 1.11], [-0.23, 1.31, 1.11], [-1.6, 3.65, 1.15], [-2.9, 6.07, 1.15], [-1.56, 8.42, 1.11], [2.49, 1.35, 1.1], [1.11, 3.66, 1.11], [-0.21, 6.04, 1.1], [1.12, 8.41, 1.13], [5.18, 1.38, 1.1], [3.82, 3.71, 1.11], [2.48, 6.04, 1.14], [3.86, 8.4, 1.13], [7.89, 1.32, 1.1], [6.52, 3.72, 1.15], [5.22, 6.08, 1.11], [-2.95, 7.63, 3.35], [1.12, 0.57, 3.33], [-0.24, 2.91, 3.33], [-1.59, 5.26, 3.36], [-0.23, 7.63, 3.34], [3.84, 0.57, 3.33], [2.47, 2.92, 3.34], [1.12, 5.28, 3.31], [2.49, 7.63, 3.32], [6.56, 0.56, 3.31], [5.21, 2.91, 3.34], [3.85, 5.29, 3.32], [5.22, 7.63, 3.31], [9.28, 0.55, 3.32], [7.92, 2.9, 3.34], [6.58, 5.27, 3.33], [-1.59, 6.84, 5.55], [-2.96, 9.2, 5.56], [1.14, 2.13, 5.57], [-0.22, 4.49, 5.55], [1.12, 6.86, 5.54], [-0.26, 9.21, 5.56], [3.83, 2.14, 5.54], [2.48, 4.51, 5.52], [3.86, 6.86, 5.55], [2.48, 9.2, 5.56], [6.54, 2.12, 5.56], [5.22, 4.49, 5.52], [6.58, 6.85, 5.55], [5.2, 9.2, 5.55], [9.28, 2.13, 5.56], [7.93, 4.47, 5.56], [-0.21, 6.08, 7.78], [-1.64, 8.39, 7.78], [2.45, 1.4, 7.84], [1.16, 3.75, 7.75], [2.51, 6.11, 7.74], [1.09, 8.47, 7.77], [5.11, 1.4, 7.82], [3.84, 3.79, 7.64], [5.22, 6.02, 7.76], [3.85, 8.44, 7.76], [7.9, 1.33, 7.77], [6.58, 3.66, 7.74], [-2.95, 6.0, 7.77], [-4.35, 8.4, 7.79], [-0.25, 1.37, 7.78], [-1.57, 3.68, 7.78], [1.26, 5.4, 9.92], [-0.27, 7.68, 9.94], [3.61, 0.43, 10.0], [3.74, 2.97, 9.92], [2.48, 7.91, 9.92], [6.4, 0.73, 9.95], [6.61, 4.99, 9.91], [-4.56, 9.9, 9.95], [8.16, 2.72, 9.95], [-1.52, 5.21, 9.94], [-3.05, 7.49, 9.94], [0.0, 2.95, 9.93], [5.16, 7.47, 9.93], [3.82, 5.45, 10.11]]}, "run_times": ["search for forms and paths on the learned potential PET-MAD, 39 runs (107 to 185 atoms): 2 to 3,984 s each on 8 vCPUs (AMD EPYC, AMD EPYC 9755, Intel Xeon).", "search for forms and paths on the learned potential PET-MAD, 4 runs (183 to 185 atoms): 88 to 13,811 s each on 16 vCPUs (AMD EPYC, AMD EPYC 9755).", "force constants on the learned potential PET-MAD, from which DFT's optimiser starts, 40 runs (183 to 185 atoms): 71 to 464 s each on 8 vCPUs (AMD EPYC, AMD EPYC 9755, Intel Xeon).", "r²SCAN relaxations of forms, paths and saddles in the DFT code, 52 runs (183 to 185 atoms): 19 to 412 s each on one H100.", "r²SCAN single point, with a search for lower electronic states, in the DFT code, 22 runs (108 to 185 atoms): 49 to 77 s each on one H100.", "PBEsol stresses of the perfect crystal, for its lattice, in the DFT code (1 atoms): 5 s on 16 vCPUs (AMD EPYC).", "PBEsol single point, with a search for lower electronic states, in the DFT code, 11 runs (107 to 185 atoms): 22 to 47 s each on one H100.", "RPBE stresses of the perfect crystal, for its lattice, in the DFT code (1 atoms): 5 s on 16 vCPUs (AMD EPYC).", "RPBE single point, with a search for lower electronic states, in the DFT code, 11 runs (107 to 185 atoms): 23 to 45 s each on one H100.", "r²SCAN single point, with a search for lower electronic states, in the DFT code, 2 runs (108 to 184 atoms): 49 to 69 s each on one H200.", "PBEsol single point, with a search for lower electronic states, in the DFT code, 2 runs (108 to 184 atoms): 20 to 37 s each on one H200.", "RPBE single point, with a search for lower electronic states, in the DFT code, 2 runs (108 to 184 atoms): 27 to 37 s each on one H200.", "r²SCAN relaxations of forms, paths and saddles in the DFT code, 5 runs (107 to 108 atoms): 408 to 703 s each on 8 vCPUs (AMD EPYC 9755).", "r²SCAN single point, with a search for lower electronic states, in the DFT code, 4 runs (107 atoms): 439 to 710 s each on 16 vCPUs (AMD EPYC, AMD EPYC 9755, Intel Xeon, Intel Xeon 6975P-C)."]}